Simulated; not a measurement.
{"material": "Fm-3m YP(100) on Fm-3m CeO₂(110)", "family": "metals on semiconductors and insulators", "design": {"substrate": "CeO2", "film": "YP", "fit": 1}, "method": "One abrupt interface between two stoichiometric slabs in vacuum, at 0 K, with the film strained to the substrate. Indices are on the axes of each space group's standard setting. Each crystal was relaxed beforehand in r²SCAN+rVV10 in VASP. The learned potential PET-MAD ranked its faces and endings, and with D3 chose the arrangement, and but for magnetic metals and some other magnets set the film's thinning and inner displacements and each slab's far face, which DFT holds as they are. r²SCAN+rVV10 in our DFT code (PAW, 480 eV, dipole correction) relaxed up to 6 Å on each side of the interface, and the same atoms of each slab alone, for up to three pairs of endings. The values are those of the pair with the highest work of separation less the cost of its two cuts, which is the potential's less what the bare slabs gain in DFT. Band edges are those of the unstrained bulk crystals in HSE06, plus any spin–orbit shift from r²SCAN in VASP, lined up by the atoms' potentials in each slab's middle, and followed to the interface along any field there.", "check_against_measurements": {"summary": "The barriers were compared with published measurements on 249 pairs, whatever face was measured and with a pair's two barriers related by its measured gap, and were 0.45 eV off for electrons and 0.53 for holes (root mean square), with the largest misses on wide gaps. Their differences between two substrates under one metal beat predicting none, though for electrons only narrowly without the gaps of over 5 eV, but those between two metals on one substrate didn't: they were 0.44 eV off against 0.38, though 70% of those measured at 0.2 eV or more had the right sign. The works were compared with those of 62 pairs, mostly from liquid drops on ceramics or glass and then raised by 28% (the median by which the solid metals' calculated surface energies exceed their liquids' measured surface tensions), and were 0.76 J/m² too high on average, most of all on nitrides, SiC and diamond, and their differences were worse than predicting none (1.04 against 0.54 J/m²). The dipole is unchecked. Where two metals' barriers were calculated to differ by 0.65 eV or more, the measured difference was typically a third of that, so a ranking of metals is the calculation's, and may not hold in real contacts. The 25 electron barriers that were calculated at 0.6 eV or less, with 1.5 eV or more for holes, were 0.5 eV too low on average. About a fifth of the library was added after this comparison: most of its magnets, ordered alloys and semimetals, every crystal of over 24 atoms, and those with Pr, Nd or a noble gas. Eleven electron barriers with those metals, seven of them Cr's, were then 0.77 eV off, or 0.43 without Cr on BN, which was 2.2 eV too low. Three more were stopped unfinished.", "properties": {"electron barrier": {"bar": "missed, with an error in a change of substrate of 0.63 eV, against a bar of 0.40 and 1.31 for predicting no change", "least_change_taken_as_resolved": "0.65 eV"}, "hole barrier": {"bar": "missed, with an error in a change of substrate of 0.80 eV, against a bar of 0.40 and 1.71 for predicting no change", "least_change_taken_as_resolved": "0.8 eV"}}, "failed": {"a barrier's change between two metals on one substrate": "an error of 0.44 eV, against a bar of 0.40 and 0.38 for predicting no change", "work of separation": "an error in a change of 1.04 J/m², against a bar of 0.45 and 0.54 for predicting no change"}}, "known_limit": "Against measurements of liquid metals on crystals with a gap, this method's works of separation did worse than predicting no change. They are those of ideal, clean faces, and can be many times the measured ones, above all on diamond, SiC and nitrides.", "warnings": ["Nothing tests how far the two crystals would react in time, or whether this interface could be grown. Other faces, endings or oxygen contents can give very different values."], "caution": "Some of these results are doubtful; see the notes after them.", "substrate": {"formula": "CeO2", "space_group": "Fm-3m", "lattice_lengths_A": [5.422, 5.422, 5.422], "face": "(110)", "cells_in_the_ending": 1, "outer_planes_before_relaxing": "CeO₂, CeO₂ at 1.9 Å", "on_the_relaxed_bare_face": "each element's outermost atom lies at a depth of 0.0 Å for O and 0.1 Å for Ce", "hse06_gap_eV": 3.48, "r2scan_rvv10_gap_without_spin_orbit_coupling_eV": 2.23, "spin_orbit_coupling_included": true, "bare_ionisation_energy_eV": 6.05, "bare_electron_affinity_eV": 2.57}, "film": {"formula": "YP", "space_group": "Fm-3m", "lattice_lengths_A": [5.67, 5.67, 5.67], "face": "(100)", "cells_in_the_ending": 1, "outer_planes_before_relaxing": "YP, YP at 2.8 Å", "on_the_relaxed_bare_face": "each element's outermost atom lies at a depth of 0.0 Å for P and 0.1 Å for Y", "note": "The lattice lengths are the unstrained crystal's, and the bare levels the strained film's.", "bare_work_function_eV": 4.01}, "fit": "4 cells of YP(100) on 3 of CeO₂(110), with [001] along [001], in 62.4 Å² and 130 atoms; the film is strained by +1.4% and −4.4% in the plane and +0.5% along its normal", "values": {"electron_barrier_eV": 0.78, "hole_barrier_eV": 2.7, "work_of_separation_J_per_m2": 0.97, "shortest_distance_across_A": 2.18, "interface_dipole_eV": 0.66}, "standard_errors": {}, "definitions": {"electron_barrier_eV": "The substrate's conduction edge less the Fermi level.", "hole_barrier_eV": "The Fermi level less the substrate's valence edge.", "work_of_separation_J_per_m2": "The energy to part the interface into two relaxed slabs, with the film still strained.", "shortest_distance_across_A": "The shortest distance between an atom of the substrate and one of the film.", "interface_dipole_eV": "How far joining raises the film's levels against the substrate's, from where a common vacuum level puts them."}, "search": ["the learned potential PET-MAD, with D3's dispersion, relaxed 32 placings, and has a work of separation of 1.34 J/m² for this one", "CeO₂ ends, before relaxing and in one cell of its face, in CeO₂, CeO₂ at 1.9 Å", "YP ends, before relaxing and in one cell of its face, in YP, YP at 2.8 Å"], "other_endings": [], "bonding": "shortest distance across 2.18 Å (Y–O, the film's atom first); contacts within 1.17 times their covalent radii and 0.7 Å of both atoms' shortest: Y–O 6.4 per nm² at 2.18–2.39 Å, P–Ce 8.0 per nm² at 3.05–3.55 Å", "structure": {"cell_A": [[0.0, 5.422, 0.0], [-11.502, 0.0, 0.0], [0.0, 0.0, 44.8]], "symbols": "Ce O O Ce O O Ce O O Ce O O Ce O O Ce O O Ce O O Ce O O Ce O O Ce O O Ce O O Ce O O Ce O O Ce O O Ce O O Ce O O Ce O O Ce O O Ce O O Ce O O Ce O O Ce O O Ce O O Ce O O Ce O O Ce O O Ce O O Ce O O Ce O O Ce O O Y P Y P Y P Y P Y P Y P Y P Y P Y P Y P Y P Y P Y P Y P Y P Y P Y P Y P Y P Y P", "substrate_atoms": 90, "positions_from_the_learned_potential_A": [[-5.75, 2.71, 6.78], [-7.68, 3.99, 6.66], [-3.83, 1.42, 6.66], [-7.67, 5.42, 8.42], [-5.75, 1.36, 8.53], [-5.75, 4.06, 8.53], [-5.75, 2.71, 10.49], [-7.67, 4.06, 10.45], [-7.67, 1.35, 10.45], [-3.83, 0.0, 12.35], [-5.75, 1.36, 12.35], [-5.75, 4.07, 12.35], [-5.75, 2.71, 14.27], [-3.83, 4.07, 14.27], [-7.67, 1.36, 14.27], [-7.67, 0.0, 16.19], [-5.75, 1.36, 16.19], [-5.75, 4.07, 16.19], [-5.75, 2.71, 18.11], [-7.67, 4.07, 18.11], [-3.83, 1.36, 18.11], [-7.66, 5.4, 19.99], [-5.69, 1.37, 20.06], [-5.81, 4.04, 20.04], [-5.71, 2.7, 21.91], [-7.62, 4.0, 22.13], [-7.57, 1.31, 21.92], [-7.88, 5.39, 23.8], [-6.2, 1.07, 24.44], [-4.53, 3.88, 24.67], [-1.92, 2.71, 6.78], [-3.84, 3.99, 6.66], [-11.5, 1.42, 6.66], [-3.83, 5.42, 8.42], [-1.91, 1.36, 8.53], [-1.92, 4.06, 8.53], [-1.92, 2.71, 10.49], [-3.84, 4.06, 10.45], [-3.83, 1.35, 10.45], [-0.0, 0.0, 12.35], [-1.92, 1.36, 12.35], [-1.92, 4.07, 12.35], [-1.92, 2.71, 14.27], [-0.0, 4.07, 14.27], [-3.83, 1.36, 14.27], [-3.83, 0.0, 16.19], [-1.92, 1.36, 16.19], [-1.92, 4.07, 16.19], [-1.92, 2.71, 18.11], [-3.83, 4.07, 18.11], [-0.0, 1.36, 18.11], [-3.84, 0.01, 20.0], [-1.97, 1.37, 20.02], [-1.91, 4.08, 20.08], [-1.92, 2.8, 21.94], [-3.99, 4.15, 21.93], [-3.83, 1.44, 22.11], [-3.68, 0.12, 23.92], [-1.62, 1.25, 24.49], [-1.89, 4.22, 23.54], [-9.58, 2.71, 6.78], [-0.01, 3.99, 6.66], [-7.67, 1.42, 6.66], [-11.5, 5.42, 8.42], [-9.58, 1.36, 8.53], [-9.59, 4.06, 8.53], [-9.58, 2.71, 10.49], [-0.0, 4.06, 10.45], [-11.5, 1.35, 10.45], [-7.67, 0.0, 12.35], [-9.59, 1.36, 12.35], [-9.59, 4.07, 12.35], [-9.59, 2.71, 14.27], [-7.67, 4.07, 14.27], [0.0, 1.36, 14.27], [0.0, 0.0, 16.19], [-9.59, 1.36, 16.19], [-9.59, 4.07, 16.19], [-9.59, 2.71, 18.11], [0.0, 4.07, 18.11], [-7.67, 1.36, 18.11], [-0.0, 0.01, 19.99], [-9.6, 1.35, 20.07], [-9.52, 4.06, 20.03], [-9.58, 2.63, 21.94], [-11.36, 4.04, 21.93], [-0.15, 1.33, 21.95], [-11.5, 5.35, 23.76], [-9.62, 1.2, 23.56], [-9.69, 4.02, 24.32], [-6.88, 1.17, 38.02], [-6.88, 3.88, 38.14], [-6.88, 3.88, 35.28], [-6.88, 1.17, 35.26], [-6.88, 1.16, 32.43], [-6.88, 3.88, 32.43], [-6.91, 3.89, 29.54], [-6.86, 1.18, 29.61], [-6.71, 1.23, 26.63], [-6.96, 3.94, 26.79], [-1.13, 1.17, 38.02], [-1.13, 3.88, 38.14], [-1.13, 3.88, 35.28], [-1.13, 1.17, 35.26], [-1.13, 1.16, 32.43], [-1.13, 3.88, 32.43], [-1.11, 3.9, 29.53], [-1.12, 1.19, 29.62], [-1.2, 1.27, 26.66], [-1.12, 3.98, 26.76], [-9.75, 3.88, 38.02], [-9.75, 1.17, 38.14], [-9.75, 1.17, 35.28], [-9.76, 3.88, 35.26], [-9.76, 3.88, 32.43], [-9.76, 1.16, 32.43], [-9.75, 1.15, 29.5], [-9.76, 3.86, 29.61], [-9.75, 3.8, 26.54], [-9.73, 1.09, 26.71], [-4.0, 3.88, 38.02], [-4.0, 1.17, 38.14], [-4.0, 1.17, 35.28], [-4.01, 3.88, 35.26], [-4.0, 3.88, 32.43], [-4.0, 1.16, 32.43], [-4.0, 1.14, 29.61], [-4.02, 3.86, 29.65], [-4.06, 3.76, 26.75], [-3.96, 1.07, 26.9]], "relaxed_positions_A": [[-5.75, 2.71, 6.78], [-7.68, 3.99, 6.66], [-3.83, 1.42, 6.66], [-7.67, 5.42, 8.42], [-5.75, 1.36, 8.53], [-5.75, 4.06, 8.53], [-5.75, 2.71, 10.49], [-7.67, 4.06, 10.45], [-7.67, 1.35, 10.45], [-3.83, 0.0, 12.35], [-5.75, 1.36, 12.35], [-5.75, 4.07, 12.35], [-5.75, 2.71, 14.27], [-3.83, 4.07, 14.27], [-7.67, 1.36, 14.27], [-7.67, 0.0, 16.19], [-5.75, 1.36, 16.19], [-5.75, 4.07, 16.19], [-5.75, 2.71, 18.11], [-7.67, 4.07, 18.11], [-3.83, 1.36, 18.11], [-7.65, 5.41, 20.01], [-5.7, 1.36, 20.06], [-5.81, 4.03, 20.03], [-5.72, 2.68, 21.94], [-7.6, 4.0, 22.13], [-7.58, 1.31, 21.91], [-7.88, 5.39, 23.83], [-6.16, 1.08, 24.36], [-4.54, 3.86, 24.63], [-1.92, 2.71, 6.78], [-3.84, 3.99, 6.66], [-11.5, 1.42, 6.66], [-3.83, 5.42, 8.42], [-1.91, 1.36, 8.53], [-1.92, 4.06, 8.53], [-1.92, 2.71, 10.49], [-3.84, 4.06, 10.45], [-3.83, 1.35, 10.45], [0.0, 0.0, 12.35], [-1.92, 1.36, 12.35], [-1.92, 4.07, 12.35], [-1.92, 2.71, 14.27], [0.0, 4.07, 14.27], [-3.83, 1.36, 14.27], [-3.83, 0.0, 16.19], [-1.92, 1.36, 16.19], [-1.92, 4.07, 16.19], [-1.92, 2.71, 18.11], [-3.83, 4.07, 18.11], [0.0, 1.36, 18.11], [-3.84, 0.0, 20.02], [-1.97, 1.38, 20.01], [-1.91, 4.09, 20.07], [-1.92, 2.79, 21.94], [-4.0, 4.14, 21.91], [-3.82, 1.43, 22.1], [-3.68, 0.12, 23.94], [-1.64, 1.27, 24.42], [-1.89, 4.23, 23.51], [-9.58, 2.71, 6.78], [-0.01, 3.99, 6.66], [-7.67, 1.42, 6.66], [-11.5, 5.42, 8.42], [-9.58, 1.36, 8.53], [-9.59, 4.06, 8.53], [-9.58, 2.71, 10.49], [-0.0, 4.06, 10.45], [-11.5, 1.35, 10.45], [-7.67, 0.0, 12.35], [-9.59, 1.36, 12.35], [-9.59, 4.07, 12.35], [-9.59, 2.71, 14.27], [-7.67, 4.07, 14.27], [0.0, 1.36, 14.27], [0.0, 0.0, 16.19], [-9.59, 1.36, 16.19], [-9.59, 4.07, 16.19], [-9.59, 2.71, 18.11], [0.0, 4.07, 18.11], [-7.67, 1.36, 18.11], [-0.0, 0.01, 20.01], [-9.59, 1.34, 20.06], [-9.51, 4.05, 20.03], [-9.58, 2.65, 21.94], [-11.36, 4.05, 21.9], [-0.14, 1.35, 21.92], [-11.5, 5.37, 23.75], [-9.62, 1.21, 23.55], [-9.68, 4.04, 24.27], [-6.89, 1.18, 38.0], [-6.89, 3.89, 38.13], [-6.89, 3.89, 35.26], [-6.89, 1.18, 35.24], [-6.89, 1.18, 32.41], [-6.89, 3.89, 32.41], [-6.91, 3.9, 29.54], [-6.88, 1.19, 29.56], [-6.75, 1.25, 26.67], [-6.98, 3.95, 26.71], [-1.14, 1.18, 38.0], [-1.14, 3.89, 38.13], [-1.14, 3.89, 35.26], [-1.14, 1.18, 35.24], [-1.14, 1.18, 32.41], [-1.14, 3.89, 32.41], [-1.12, 3.91, 29.53], [-1.13, 1.2, 29.57], [-1.21, 1.29, 26.66], [-1.13, 4.0, 26.67], [-9.76, 3.89, 38.0], [-9.76, 1.18, 38.13], [-9.76, 1.18, 35.26], [-9.77, 3.89, 35.24], [-9.77, 3.89, 32.41], [-9.77, 1.18, 32.41], [-9.76, 1.17, 29.51], [-9.77, 3.88, 29.55], [-9.77, 3.82, 26.57], [-9.74, 1.11, 26.61], [-4.01, 3.89, 38.0], [-4.01, 1.18, 38.13], [-4.01, 1.18, 35.26], [-4.02, 3.89, 35.24], [-4.01, 3.89, 32.41], [-4.01, 1.18, 32.41], [-4.01, 1.16, 29.6], [-4.02, 3.87, 29.61], [-4.08, 3.76, 26.76], [-3.98, 1.07, 26.82]], "largest_force_eV_per_A": 0.026}, "notes_on_the_results": {"warnings": ["YP has few states at its Fermi level, which its faces, strain or doping can therefore move, and it's calculated without spin–orbit coupling.", "The joined cell has rearranged, moving an atom of O in CeO₂ by 1.4 Å, and another search could end elsewhere.", "The crystals have begun to react or mix, and the values include that. These atoms have lost at least half of their shortest bonds to their own crystal, and are bonded to the other: 1 O of CeO₂ (from Ce to Y)."]}, "run_times": ["structure search with the learned potential PET-MAD and D3 (130 atoms): 233 s on 16 vCPUs (AMD EPYC).", "r²SCAN+rVV10 potentials and edges of a bulk crystal in our DFT code (3 atoms): 14 s on 16 vCPUs (AMD EPYC).", "HSE06 band edges of a bulk crystal in our DFT code (3 atoms): 74 s on 16 vCPUs (AMD EPYC).", "r²SCAN+rVV10 relaxation of a slab in our DFT code, 2 runs (90 to 130 atoms): 640 to 7,699 s each on 16 vCPUs (AMD EPYC, Intel Xeon).", "r²SCAN+rVV10 single point of a slab in our DFT code, 2 runs (90 to 130 atoms): 977 to 9,972 s each on 60 vCPUs (Intel Xeon).", "r²SCAN+rVV10 relaxation of a slab in our DFT code (40 atoms): 28 s on 16 vCPUs (Intel Xeon).", "r²SCAN+rVV10 single point of a slab in our DFT code (40 atoms): 41 s on 16 vCPUs (AMD EPYC)."]}